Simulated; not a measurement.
{"formula": "Mn2GaV2Se8", "space_group": "Imm2", "property": "Bader charges", "method": {"name": "r²SCAN, with Bader's analysis of the density", "program": "our DFT code", "known_error": "In our tests on over 100 crystals, our DFT code's and VASP's mean charges of an element differed by 0.01 e in the median, and by about 0.3 e at most, in perchlorates, where our DFT code's match a calculation with all the electrons."}, "notes": ["Sites are numbered by element in the order of the structure's list, and are given only where an element's atoms differ by 0.05 e or more.", "A Bader charge is not an oxidation state: in a salt it's usually smaller, and in an alloy it also counts how the atoms share the space.", "Our own script averages the atoms' charges, and gives any maximum of the density on a bond between two like atoms of a non-metal or metalloid to those atoms.", "Electrons between the atoms, as in an electride, count as an atom's unless the density has a maximum there.", "The remaining notes are on the crystal's structure and ground state.", "Without a U, r²SCAN can turn an insulating sulfide or selenide with moments into a metal, as r²SCAN did GaV₄S₈ in our tests, though most such metals had no gap in HSE06 either.", "r²SCAN can give a metal moments that are too large, or that the real one lacks, and can choose the wrong order."], "values": {"mean_charges_e": {"Mn": 1.18, "Ga": 1.08, "V": 1.39, "Se": -0.78}, "charges_of_unlike_sites_e": {"Se1": -0.7, "Se2": -0.83, "Se3": -0.73, "Se4": -0.84}, "mean_basin_volumes_Å3": {"Mn": 10.9, "Ga": 15.2, "V": 10.5, "Se": 28.5}}, "structure": {"cell": {"a": 7.288, "b": 7.392, "c": 10.63}, "sites": [["Mn", "4d", 0, 0.2401, 0], ["Ga", "2a", 0, 0, 0.3736], ["V", "4c", 0.2156, 0, 0.7624], ["Se", "4c", 0.237, 0, -0.0026], ["Se", "4c", 0.2623, 0, 0.5157], ["Se", "4d", 0, 0.2516, 0.7606], ["Se", "4d", 0, 0.2752, 0.2494]], "relaxed_in": "r²SCAN", "starting_structure": "a guess, made by putting other elements into another crystal's structure, and relaxing or resizing it with learned potentials"}, "ground_state": {"method": "r²SCAN", "program": "our DFT code", "energy_above_hull_meV_per_atom": 6, "magnetic_order": "ferromagnetic"}, "run_times": {"this_property": ["Our DFT code, r²SCAN single point with Bader charges (13 atoms, 300 k-points, spin-polarised): 74 s on 16 vCPUs (AMD EPYC)."]}}